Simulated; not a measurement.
{"property": "migration barrier, by several methods", "host": "GeO2", "host_structure": "rutile", "defect": "vacancy of Ge", "charge": -4, "unpaired_electrons": 0, "definition": "One hop of an atom of Ge into the fully charged vacancy, over the second shortest distance between two sites of that element (in r²SCAN's perfect crystal, 3.43 Å), counted from the lower of its two ends. It had one elastic band, and no other path or form was sought, so it needn't be the barrier to long-range diffusion. That charge needn't be the stable one. This hop runs at 65° to the c axis, which lies along z.", "in_every_method": "The structures are r²SCAN's, in fixed supercells on the host's r²SCAN lattice, and the other methods' values are at those. A method shares the doubts of those that it builds on. There is no zero-point, thermal or spin–orbit term, and the two functionals have no added dispersion term. The supercells have no spin polarisation. A charged cell has a uniform background, and no correction, which would nearly cancel in a barrier.", "check_against_measurements": "The measured barriers were in cubic halides, LiH, MgO and SrTiO₃, and all but one were under 1 eV, so they say little of other oxides, nitrides or higher charges, whose errors may be several times as large.", "methods": [{"method": "r²SCAN", "program": "dft", "how": "Plane-wave PAW DFT at 520 eV, in 288 sites. The structures were relaxed with one mean-value k-point, and the value is from single points with 2×2×2 k-points.", "known_error": "It missed 18 measured barriers of vacancies in simple salts and oxides by 0.10 eV on average (at worst 0.34 too low).", "barrier_eV": 3.07, "energies_of_the_band's_images_as_relaxed_eV": [0.0, 0.87, 3.07, 2.0, 1.41, 1.1, 0.0]}, {"method": "HSE06", "program": "dft", "how": "r²SCAN's value, plus the change from r²SCAN to HSE06 in self-consistent single points, in 96 sites at 520 eV with 2×2×2 k-points.", "known_error": "It missed 18 measured barriers of vacancies in simple salts and oxides by 0.12 eV on average (at worst 0.38 too low).", "barrier_eV": 3.04}, {"method": "RPA+ on r²SCAN's orbitals", "program": "dft", "how": "r²SCAN's value, plus the change from r²SCAN to exact exchange with random-phase correlation and a local short-range correction, evaluated once on r²SCAN's orbitals. That is for the whole cell of 96 sites at 500 eV, without the cores' correlation, at the one k-point (½, ½, 0).", "known_error": "It missed 18 measured barriers of vacancies in simple salts and oxides by 0.09 eV on average (at worst 0.33 too low). Another k-point moved its change by up to 0.24 eV in a test with a small gap, and by 0.03 or less in four others.", "barrier_eV": 3.08, "each_run_with_its_scf": ["27.8 minutes on 32 vCPUs, with 26 GiB", "24.3 minutes on 32 vCPUs, with 26 GiB"]}, {"method": "RPA+ on HSE06's orbitals", "program": "dft", "how": "HSE06's value, plus the change from HSE06 to exact exchange with random-phase correlation and a local short-range correction, evaluated once on HSE06's orbitals. That is for the whole cell of 96 sites at 500 eV, without the cores' correlation, at the one k-point (½, ½, 0).", "known_error": "It missed 18 measured barriers of vacancies in simple salts and oxides by 0.09 eV on average (at worst 0.34 too low). Other k-points moved its change by up to 0.05 eV in five hops in Si and Ge.", "barrier_eV": 3.07, "each_run_with_its_scf": ["34.9 minutes on 32 vCPUs, with 38 GiB", "32.5 minutes on 32 vCPUs, with 38 GiB"]}, {"method": "CCSD(T) embedded in RPA+", "program": "dft", "how": "The value in RPA+ on HSE06's orbitals, plus the change when coupled cluster with singles, doubles and perturbative triples replaces it for 58 electrons on and around 1 Ge and 6 O, in the same cell and at the same k-point. It keeps about 8 to 11 virtual natural orbitals for each occupied one, with an MP2 correction for more. The rest of the crystal stays in RPA+.", "known_error": "It missed 18 measured barriers of vacancies in simple salts and oxides by 0.09 eV on average (at worst 0.34 too low). A larger region or more virtual orbitals moved it by up to 0.03 eV in five simple closed-shell hops.", "barrier_eV": 3.06, "each_run_with_its_scf_and_rpa": ["72.5 minutes on 32 vCPUs, with 38 GiB", "70.6 minutes on 32 vCPUs, with 38 GiB"]}], "warnings_in_those_runs": {"correlation_precision": "With these settings, the correlated method runs partly below double precision."}, "structures": {"about": "r²SCAN's places in the smaller cell, in Å, of the atoms near the change, at the minimum and then at the saddle, where like atoms are paired by nearness. A star marks CCSD(T)'s region.", "unit_cell_ang": [[0.0, 0.0, 2.87], [4.41, 0.0, 0.0], [0.0, 4.41, 0.0]], "supercell_ang": [[0.0, 8.821, 5.74], [8.821, 0.0, -5.74], [0.0, 8.821, -5.74]], "atoms": ["Ge* 0.00 0.00 0.00 → 0.51 0.67 0.78", "O* 1.24 1.24 -0.08 → 1.59 1.21 -0.28", "O* -0.95 0.77 1.44 → -1.03 0.79 1.56", "O* 0.77 -0.95 1.44 → 0.75 -0.93 1.52", "O* -0.97 0.77 -1.45 → -0.88 0.88 -1.37", "O* 0.77 -0.97 -1.45 → 0.82 -0.99 -1.45", "O* -1.41 -1.41 0.01 → -1.48 -1.47 0.05", "O 1.24 1.24 2.96 → 1.12 1.15 2.82", "Ge 0.00 0.00 2.88 → -0.14 -0.16 3.08", "Ge -0.05 -0.05 -2.86 → -0.01 -0.02 -2.68", "O 0.74 3.55 1.44 → 0.69 3.46 1.40", "O 3.55 0.74 1.44 → 3.53 0.73 1.44", "O -1.42 2.98 0.00 → -1.43 3.00 0.02", "Ge -2.25 2.13 1.44 → -2.32 2.19 1.44", "Ge 2.14 2.14 -1.28 → 2.29 2.30 -1.46"]}, "run_times": ["r²SCAN relaxation of the crystal, in the DFT code (6 atoms): 12 s on 16 vCPUs (AMD EPYC).", "r²SCAN relaxation, in the DFT code, 4 runs (95 to 287 atoms): 18 to 142 s each on 16 vCPUs (AMD EPYC).", "r²SCAN elastic band, in the DFT code, 2 runs (95 to 287 atoms): 76 to 364 s each on 32 vCPUs (AMD EPYC).", "r²SCAN single point, in the DFT code, 4 runs (95 to 287 atoms): 17 to 251 s each on 16 vCPUs (AMD EPYC).", "HSE06 single point, in the DFT code, 2 runs (95 atoms): 97 to 266 s each on 16 vCPUs (AMD EPYC).", "RPA+ single point on r²SCAN's orbitals, in the DFT code, 2 runs (95 atoms): 1,460 to 1,669 s each on 32 vCPUs (AMD EPYC).", "RPA+ single point on HSE06's orbitals, in the DFT code, 2 runs (95 atoms): 1,953 to 2,096 s each on 32 vCPUs (AMD EPYC).", "CCSD(T) within RPA+ single point on HSE06's orbitals, in the DFT code, 2 runs (95 atoms): 4,238 to 4,353 s each on 32 vCPUs (AMD EPYC)."]}